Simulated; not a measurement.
{"property": "nucleation of a metal on a surface: a small cluster, flat against heaped", "metal": "Sn", "atoms": 2, "substrate": "bare β-Si₃N₄(0001)", "series": ["Sn clusters on bare β-Si₃N₄(0001), by the number of atoms", "Clusters of 2 atoms on bare β-Si₃N₄(0001), by the metal", "Clusters of 2 Sn atoms, by the substrate"], "slab": "The slab was cut from the bulk crystal, with five atomic planes. Its lowest layers are held at the bulk's places, and their cut bonds are capped with H. Its top was annealed with the learned potential PET-MAD-S 1.6, and r²SCAN+rVV10 then chose among several forms. Its cell has 123 atoms. This is the cleaved face, whose threefold Si and twofold N atoms have states in the gap. The crystal's own narrow channels run straight through the slab, to its held back. So a structure in which the slab's atoms have moved far can count some of that gain as binding.", "method": "Plane-wave PAW DFT, with a dipole correction, a 2×2 k-mesh and 0.03 eV of Gaussian smearing, from which the energies are extrapolated to none. r²SCAN+rVV10 (cutoff 510 eV) chose the structures. PBEsol (510 eV) and rev-vdW-DF2 (510 eV) relaxed those again wherever they give a value, with no wider search. All are on r²SCAN+rVV10's lattice. HSE06+D3(BJ) (510 eV) gives single points on r²SCAN+rVV10's structures. In the DFT code each final energy had a search for lower electronic states with collinear spins, which doesn't try every magnetic order. There is no spin–orbit, zero-point or thermal term, and no vibrations were calculated. The free atom is in each method's lowest state, which needn't be the real atom's.", "search": "The learned potentials PET-MAD-S v1.6.0 and PET-OMat-S v1.0.0 (with D3) and a third one relaxed 350 random, grown and altered starts, and any that split or came within 4.3 Å of its periodic image was dropped. r²SCAN+rVV10 at 450 eV on a 1×1 k-mesh shifted off Γ began to relax 10 of their low structures, and went on with 3, of which 1 had the full settings. A potential also chose some of the relaxations' steps, but every structure here ends on DFT's own forces (at most 0.06 eV/Å, or 0.08 in the other relaxed methods).", "definitions": "A cluster is heaped if an atom sits on top of others, or stands over 1.2 Å above one and clearly further from the slab, so an upright one counts. Any other is called flat, and can be tilted, puckered or even three-dimensional. Either may be a saddle. One under which a bond of the slab has parted counts apart, as reacted. Reactions, alloying and defects weren't searched for. But for their difference, the energies are of the lower of flat and heaped, and a positive binding is a gain.", "known_errors": "This method missed our own marks against measurements. In r²SCAN+rVV10, dimers' binding on metals had a median error of 47% (0.09 eV; always guessing the measured median gives 34%), too strong in 6 of 14, with the right sign in 10 of 11 changes over 0.1 eV. Lone atoms' binding, nearly all on metals, had a median error of 26% (0.53 eV; always guessing the measured median gives 15%), too strong in 21 of 26, with the right sign in 48 of 62 changes over 0.1 eV. Whether the flat cluster of six is the lower gave the observed wetting in 50 of 59 pairs, and wrongly said 'wets' in 9 and 'does not wet' in 0, while guessing that metals alone are wetted gets 50. No nitride, silica or passivated face was among these. A search of twice the effort from another seed, on 25 random pairs of this sort, ended over 0.1 eV lower for 8 of 129 structures and as much higher for 1 (by at most 1.2 eV, or 11% of that one's binding against free atoms). It found 6 forms that the first hadn't, and missed 3. With a denser mesh (and a metal one layer thicker) or a wider sheet, the binding per atom of 12 clusters of four against free atoms moved by at most 0.09 eV (2%). Heaped less flat moved by at most 0.11 eV (10% of its mean size), but for one case whose new search missed the lowest heap, by 2.0 eV.", "doubts": ["Some of these results are doubtful; see the notes after them."], "energies_eV": {"binding per atom, against lone adatoms": {"r²SCAN+rVV10": 0.25, "PBEsol": 0.23, "rev-vdW-DF2": 0.15, "HSE06+D3(BJ)": 0.26}, "binding of the last atom, against a lone adatom": {"r²SCAN+rVV10": 0.5, "PBEsol": 0.45, "rev-vdW-DF2": 0.3, "HSE06+D3(BJ)": 0.52}, "binding per atom, against free atoms": {"r²SCAN+rVV10": 4.26, "PBEsol": 4.36, "rev-vdW-DF2": 4.18, "HSE06+D3(BJ)": 4.4}}, "agreement_on_the_sign": {"binding per atom, against lone adatoms": "all 4 methods agree"}, "forms_not_found": {"heaped": "Of the heaped structures that r²SCAN+rVV10 followed, 2 became flat."}, "structures_in_r²SCAN+rVV10": {"surface_cell_ang": [[13.16, 0.0], [-6.58, 11.4]], "flat": {"shape": "a line", "raised_atoms": 0, "distances_between_neighbours_ang": [3.1], "each_atom's_nearest_in_the_slab_ang": ["N 2.25", "N 2.13"], "heights_over_the_clean_slab's_highest_atom_but_H_ang": [1.61, 1.25], "largest_move_of_a_slab_atom_but_H_ang": 0.42, "bader_charge_e": 1.28, "atoms'_Hirshfeld_moments_muB": [0.0, 0.0], "moment_of_the_cell_muB": 0.0, "highest_filled_and_lowest_empty_level_on_the_mesh_from_the_vacuum_eV": [-5.5, -3.5], "binding_within_the_cluster_lifted_off_and_frozen_eV": 2.22, "binding_of_that_frozen_cluster_to_the_slab_eV": 6.3, "distance_to_its_periodic_image_ang": 10.1, "atoms_from_its_middle_ang": ["Sn -0.52 1.45 0.18", "Sn 0.52 -1.45 -0.18"], "nearest_slab_atoms_ang": ["N -0.97 -1.62 -1.69", "N 0.63 1.99 -1.68", "Si 2.08 -2.71 -1.69", "Si -1.74 -0.08 -1.62", "N 2.93 -1.29 -1.67", "Si -0.62 -2.56 -3.09", "N 1.10 -2.85 -3.15", "Si -0.34 2.05 -3.13"]}}, "states_in_HSE06+D3(BJ)": {"flat": {"moment_of_the_cell_muB": 0.0, "highest_filled_and_lowest_empty_level_on_the_mesh_from_the_vacuum_eV": [-5.76, -3.2]}, "clean slab": {"band_edges_from_the_vacuum_on_a_3x3_mesh_through_Gamma_eV": [-6.75, -3.02]}}, "lone_adatom": {"binding_against_the_free_atom_eV": {"r²SCAN+rVV10": 4.01, "PBEsol": 4.13, "rev-vdW-DF2": 4.03, "HSE06+D3(BJ)": 4.14}, "in_r²SCAN+rVV10": {"each_atom's_nearest_in_the_slab_ang": ["N 2.42, N 2.48, Si 2.67"], "heights_over_the_clean_slab's_highest_atom_but_H_ang": [1.2], "largest_move_of_a_slab_atom_but_H_ang": 0.42, "bader_charge_e": 0.84, "atoms'_Hirshfeld_moments_muB": [0.0], "moment_of_the_cell_muB": 0.0, "highest_filled_and_lowest_empty_level_on_the_mesh_from_the_vacuum_eV": [-5.18, -3.42]}}, "free_atom's_unpaired_electrons": {"r²SCAN+rVV10": 2.0, "PBEsol": 2.0, "rev-vdW-DF2": 2.0, "HSE06+D3(BJ)": 2.0}, "clean_slab_in_r²SCAN+rVV10": {"band_edges_from_the_vacuum_on_a_3x3_mesh_through_Gamma_eV": [-6.19, -3.34]}, "notes_on_the_results": {"doubts": ["The program questioned the state or energy of the lone adatom in HSE06+D3(BJ) (dispersion_reference_change), the free atom in PBEsol (fractionally_occupied_shell) and the free atom in rev-vdW-DF2 (fractionally_occupied_shell)."]}, "run_times": ["relaxations with a learned potential, and not DFT, 5 runs (124 to 125 atoms): 1 to 10 s each on one shared H100.", "search for a cluster's structures on the learned potential PET-MAD-S v1.6.0, 2 runs (124 to 125 atoms): 354 to 1,240 s each on 8 vCPUs (AMD EPYC).", "search for a cluster's structures on the learned potential PET-OMat-S v1.0.0, 2 runs (124 to 125 atoms): 245 to 637 s each on 8 vCPUs (AMD EPYC).", "r²SCAN+rVV10 points of a first look at a cluster, in the DFT code, 8 runs (124 to 125 atoms): 78 to 561 s each on 8 vCPUs (AMD EPYC, AMD EPYC 9755, Intel Xeon).", "r²SCAN+rVV10 points of a first look at a cluster (first steps chosen on PET-MAD-S v1.6.0, corrected to them), in the DFT code, 4 runs (124 to 125 atoms): 136 to 666 s each on 8 vCPUs (AMD EPYC 9755, Intel Xeon).", "r²SCAN+rVV10 points of a first look at a cluster (first steps chosen on PET-OMat-S v1.0.0, corrected to them), in the DFT code, 6 runs (124 to 125 atoms): 103 to 257 s each on 8 vCPUs (AMD EPYC, AMD EPYC 9755, Intel Xeon).", "r²SCAN+rVV10 points that relax a cluster (first steps chosen on PET-OMat-S v1.0.0, corrected to them), in the DFT code, 2 runs (125 atoms): 724 to 928 s each on 8 vCPUs (AMD EPYC, Intel Xeon).", "r²SCAN+rVV10 points that relax a cluster, with the search for lower states (first steps chosen on PET-MAD-S v1.6.0, corrected to them), in the DFT code (125 atoms): 200 s on 16 vCPUs (AMD EPYC).", "PBEsol points that relax a cluster, with the search for lower states (first steps chosen on PET-MAD-S v1.6.0, corrected to them), in the DFT code (125 atoms): 92 s on 16 vCPUs (AMD EPYC).", "rev-vdW-DF2 points that relax a cluster, with the search for lower states (first steps chosen on PET-MAD-S v1.6.0, corrected to them), in the DFT code (125 atoms): 153 s on 16 vCPUs (AMD EPYC).", "HSE06+D3(BJ) single point of a cluster on its slab, with the search for lower states, in the DFT code, 2 runs (124 to 125 atoms): 39 to 40 s each on one H100.", "r²SCAN+rVV10 single points of a cluster lifted off its slab, with the search for lower states, in the DFT code (2 atoms): 126 s on 8 vCPUs (Intel Xeon).", "r²SCAN+rVV10 relaxation of a clean slab (123 atoms): 102 s on 16 vCPUs (AMD EPYC).", "test of whether clusters break a slab's bonds, on the learned potential PET-MAD-S v1.6.0 (127 atoms): 432 s on 4 vCPUs (AMD EPYC).", "test of whether clusters break a slab's bonds, on the learned potential PET-OMat-S v1.0.0 (127 atoms): 261 s on 4 vCPUs (AMD EPYC).", "drawing of a cluster's random starts, 14 runs (124 to 129 atoms): 3 to 4 s each on 4 vCPUs (AMD EPYC, Intel Xeon).", "r²SCAN+rVV10 points that relax a cluster, in the DFT code, 2 runs (124 atoms): 40 to 95 s each on 8 vCPUs (AMD EPYC, AMD EPYC 9755).", "r²SCAN+rVV10 points that relax a cluster (first steps chosen on PET-MAD-S v1.6.0, corrected to them), in the DFT code (124 atoms): 165 s on 8 vCPUs (AMD EPYC).", "r²SCAN+rVV10 points that relax a cluster, with the search for lower states, in the DFT code (124 atoms): 332 s on 16 vCPUs (Intel Xeon Platinum 8488C).", "PBEsol relaxation of a clean slab, 2 runs (123 atoms): 16 to 69 s each on 16 vCPUs (AMD EPYC).", "PBEsol points that relax a cluster, with the search for lower states, in the DFT code (124 atoms): 85 s on 16 vCPUs (AMD EPYC).", "rev-vdW-DF2 relaxation of a clean slab, 2 runs (123 atoms): 26 to 96 s each on 16 vCPUs (AMD EPYC).", "rev-vdW-DF2 points that relax a cluster, with the search for lower states, in the DFT code (124 atoms): 93 s on 16 vCPUs (AMD EPYC).", "r²SCAN+rVV10 single point of a clean slab, with the search for lower states, in the DFT code (123 atoms): 106 s on 16 vCPUs (AMD EPYC).", "r²SCAN+rVV10 states of a free atom in the DFT code (1 atoms): 259 s on 8 vCPUs (AMD EPYC).", "r²SCAN+rVV10 single point of a clean slab, for its band edges, in the DFT code (123 atoms): 8 s on one H200.", "PBEsol single point of a clean slab, with the search for lower states, in the DFT code (123 atoms): 71 s on 16 vCPUs (AMD EPYC).", "PBEsol states of a free atom in the DFT code (1 atoms): 78 s on 8 vCPUs (AMD EPYC).", "rev-vdW-DF2 single point of a clean slab, with the search for lower states, in the DFT code (123 atoms): 98 s on 16 vCPUs (AMD EPYC).", "rev-vdW-DF2 states of a free atom in the DFT code (1 atoms): 86 s on 8 vCPUs (AMD EPYC).", "HSE06+D3(BJ) single point of a clean slab, with the search for lower states, in the DFT code (123 atoms): 38 s on one H100.", "HSE06+D3(BJ) states of a free atom in the DFT code (1 atoms): 126 s on 8 vCPUs (AMD EPYC).", "HSE06+D3(BJ) single point of a clean slab, for its band edges, in the DFT code (123 atoms): 11 s on one H100."]}